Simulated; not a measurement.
{"material": "Fm-3m Pd(100) on Pnma Ca₂GeO₄(010)", "family": "metals on semiconductors and insulators", "design": {"substrate": "Ca2GeO4", "film": "Pd", "fit": 1}, "method": "One abrupt interface between two stoichiometric slabs in vacuum, at 0 K, with the film strained to the substrate. Indices are on the axes of each space group's standard setting. Each crystal was relaxed beforehand in r²SCAN+rVV10 in VASP. The learned potential PET-MAD ranked its faces and endings, and with D3 chose the arrangement, and but for magnetic metals and some other magnets set the film's thinning and inner displacements and each slab's far face, which DFT holds as they are. r²SCAN+rVV10 in our DFT code (PAW, 480 eV, dipole correction) relaxed up to 6 Å on each side of the interface, and the same atoms of each slab alone, for up to three pairs of endings. The values are those of the pair with the highest work of separation less the cost of its two cuts, which is the potential's less what the bare slabs gain in DFT. Band edges are those of the unstrained bulk crystals in HSE06, plus any spin–orbit shift from r²SCAN in VASP, lined up by the atoms' potentials in each slab's middle, and followed to the interface along any field there.", "check_against_measurements": {"summary": "The barriers were compared with published measurements on 249 pairs, whatever face was measured and with a pair's two barriers related by its measured gap, and were 0.45 eV off for electrons and 0.53 for holes (root mean square), with the largest misses on wide gaps. Their differences between two substrates under one metal beat predicting none, though for electrons only narrowly without the gaps of over 5 eV, but those between two metals on one substrate didn't: they were 0.44 eV off against 0.38, though 70% of those measured at 0.2 eV or more had the right sign. The works were compared with those of 62 pairs, mostly from liquid drops on ceramics or glass and then raised by 28% (the median by which the solid metals' calculated surface energies exceed their liquids' measured surface tensions), and were 0.76 J/m² too high on average, most of all on nitrides, SiC and diamond, and their differences were worse than predicting none (1.04 against 0.54 J/m²). The dipole is unchecked. Where two metals' barriers were calculated to differ by 0.65 eV or more, the measured difference was typically a third of that, so a ranking of metals is the calculation's, and may not hold in real contacts. The 25 electron barriers that were calculated at 0.6 eV or less, with 1.5 eV or more for holes, were 0.5 eV too low on average. About a fifth of the library was added after this comparison: most of its magnets, ordered alloys and semimetals, every crystal of over 24 atoms, and those with Pr, Nd or a noble gas. Eleven electron barriers with those metals, seven of them Cr's, were then 0.77 eV off, or 0.43 without Cr on BN, which was 2.2 eV too low. Three more were stopped unfinished.", "properties": {"electron barrier": {"bar": "missed, with an error in a change of substrate of 0.63 eV, against a bar of 0.40 and 1.31 for predicting no change", "least_change_taken_as_resolved": "0.65 eV"}, "hole barrier": {"bar": "missed, with an error in a change of substrate of 0.80 eV, against a bar of 0.40 and 1.71 for predicting no change", "least_change_taken_as_resolved": "0.8 eV"}}, "failed": {"a barrier's change between two metals on one substrate": "an error of 0.44 eV, against a bar of 0.40 and 0.38 for predicting no change", "work of separation": "an error in a change of 1.04 J/m², against a bar of 0.45 and 0.54 for predicting no change"}}, "known_limit": "Against measurements of liquid metals on crystals with a gap, this method's works of separation did worse than predicting no change. They are those of ideal, clean faces, and can be many times the measured ones, above all on diamond, SiC and nitrides.", "warnings": ["Only those faces of Ca₂GeO₄ that have small cells were tried, so it may have one of lower energy.", "Nothing tests how far the two crystals would react in time, or whether this interface could be grown. Other faces, endings or oxygen contents can give very different values."], "caution": "Some of these results are doubtful; see the notes after them.", "substrate": {"formula": "Ca2GeO4", "space_group": "Pnma", "lattice_lengths_A": [11.354, 6.769, 5.237], "face": "(010)", "cells_in_the_ending": 1, "outer_planes_before_relaxing": "CaO₂, Ca₂Ge₂O₄ at 1.7 Å (the cut goes through a plane of Ca₂O₄, and leaves it partly filled, with CaO₂)", "on_the_relaxed_bare_face": "each element's outermost atom lies at a depth of 0.0 Å for O, 0.0 Å for Ca and 1.4 Å for Ge", "hse06_gap_eV": 5.45, "r2scan_rvv10_gap_without_spin_orbit_coupling_eV": 4.23, "spin_orbit_coupling_included": true, "bare_ionisation_energy_eV": 6.72, "bare_electron_affinity_eV": 1.27}, "film": {"formula": "Pd", "space_group": "Fm-3m", "lattice_lengths_A": [3.897, 3.897, 3.897], "face": "(100)", "cells_in_the_ending": 1, "outer_planes_before_relaxing": "Pd, Pd at 1.9 Å", "note": "The lattice lengths are the unstrained crystal's, and the bare levels the strained film's.", "bare_work_function_eV": 5.18}, "fit": "8 cells of Pd(100) on 1 of Ca₂GeO₄(010), with [011] along [001], in 59.5 Å² and 132 atoms; the film is strained by +3.0% and −5.0% in the plane and +1.6% along its normal", "values": {"electron_barrier_eV": 1.96, "hole_barrier_eV": 3.49, "work_of_separation_J_per_m2": 1.01, "shortest_distance_across_A": 2.16, "interface_dipole_eV": 1.94}, "standard_errors": {}, "definitions": {"electron_barrier_eV": "The substrate's conduction edge less the Fermi level.", "hole_barrier_eV": "The Fermi level less the substrate's valence edge.", "work_of_separation_J_per_m2": "The energy to part the interface into two relaxed slabs, with the film still strained.", "shortest_distance_across_A": "The shortest distance between an atom of the substrate and one of the film.", "interface_dipole_eV": "How far joining raises the film's levels against the substrate's, from where a common vacuum level puts them."}, "search": ["the learned potential PET-MAD, with D3's dispersion, relaxed 32 placings, and has a work of separation of 1.08 J/m² for this one", "Ca₂GeO₄ ends, before relaxing and in one cell of its face, in CaO₂, Ca₂Ge₂O₄ at 1.7 Å (the cut goes through a plane of Ca₂O₄, and leaves it partly filled, with CaO₂)"], "other_endings": [], "bonding": "shortest distance across 2.16 Å (Pd–O, the film's atom first); contacts within 1.17 times their covalent radii and 0.7 Å of both atoms' shortest: Pd–O 5.0 per nm² at 2.16–2.36 Å, Pd–Ca 6.7 per nm² at 2.70–3.19 Å", "structure": {"cell_A": [[5.237, 0.0, 0.0], [0.0, 11.354, 0.0], [0.0, 0.0, 44.8]], "symbols": "Ca O O Ca Ca Ge Ge O O O O O O Ca Ca O O Ca Ca Ge Ge O O O O O O Ca Ca O O Ca Ca Ge Ge O O O O O O Ca Ca O O Ca Ca Ge Ge O O O O O O Ca Ca O O Ca Ca Ge Ge O O O O O O Ca Ca O O Ca Ca Ge Ge O O O O O O Ca Pd Pd Pd Pd Pd Pd Pd Pd Pd Pd Pd Pd Pd Pd Pd Pd Pd Pd Pd Pd Pd Pd Pd Pd Pd Pd Pd Pd Pd Pd Pd Pd Pd Pd Pd Pd Pd Pd Pd Pd Pd Pd Pd Pd Pd Pd Pd Pd", "substrate_atoms": 84, "positions_from_the_learned_potential_A": [[4.99, 0.56, 6.88], [4.71, 2.89, 7.3], [3.81, 9.83, 6.84], [2.7, 2.63, 8.65], [5.11, 8.16, 8.26], [5.04, 4.38, 8.26], [2.89, 10.29, 8.25], [3.56, 0.56, 8.52], [4.4, 6.03, 8.04], [1.52, 4.49, 8.42], [1.13, 10.41, 8.14], [3.62, 9.38, 9.59], [4.14, 3.94, 9.77], [2.71, 5.81, 9.74], [5.2, 11.23, 10.04], [1.4, 1.78, 10.3], [1.08, 7.64, 10.21], [2.65, 8.81, 11.68], [5.23, 3.23, 11.65], [0.38, 6.78, 11.61], [2.24, 1.06, 11.67], [1.51, 10.79, 11.68], [1.18, 5.2, 11.58], [3.87, 6.77, 11.62], [3.98, 1.03, 11.65], [1.13, 7.54, 13.04], [1.49, 1.86, 13.04], [0.0, 0.0, 13.33], [2.62, 5.68, 13.33], [4.11, 3.81, 13.62], [3.75, 9.49, 13.62], [2.58, 2.51, 15.02], [0.04, 8.18, 15.02], [4.88, 4.58, 15.02], [2.98, 10.26, 15.02], [3.73, 0.53, 15.02], [4.13, 6.2, 15.02], [1.39, 4.62, 15.02], [1.23, 10.3, 15.02], [3.75, 9.49, 16.42], [4.11, 3.81, 16.42], [2.62, 5.68, 16.72], [0.0, 0.0, 16.72], [1.49, 1.86, 17.01], [1.13, 7.54, 17.01], [2.66, 8.85, 18.41], [5.2, 3.17, 18.41], [0.36, 6.77, 18.41], [2.26, 1.09, 18.41], [1.51, 10.83, 18.41], [1.11, 5.15, 18.41], [3.85, 6.73, 18.41], [4.0, 1.05, 18.41], [1.13, 7.54, 19.81], [1.49, 1.86, 19.81], [0.0, 0.0, 20.1], [2.62, 5.68, 20.1], [4.11, 3.81, 20.39], [3.75, 9.49, 20.39], [2.61, 2.45, 21.76], [0.03, 8.23, 21.73], [4.86, 4.61, 21.77], [3.0, 10.26, 21.82], [3.8, 0.48, 21.86], [4.16, 6.25, 21.72], [1.36, 4.63, 21.78], [1.25, 10.27, 21.8], [3.7, 9.42, 23.23], [3.99, 3.92, 23.16], [2.56, 5.94, 23.29], [0.09, 11.13, 23.69], [1.53, 1.62, 23.65], [1.07, 7.73, 23.84], [2.63, 8.86, 25.27], [0.1, 3.03, 24.77], [0.3, 6.76, 25.12], [2.43, 1.18, 25.14], [1.7, 10.98, 25.54], [0.97, 5.15, 24.83], [3.8, 6.72, 25.11], [4.15, 1.12, 25.04], [1.24, 7.27, 26.54], [2.01, 2.67, 26.04], [2.74, 4.85, 26.18], [0.03, 1.53, 37.96], [3.96, 2.95, 36.01], [0.04, 1.54, 34.04], [3.98, 2.92, 32.07], [0.09, 1.47, 30.04], [4.01, 2.97, 28.13], [0.03, 10.05, 37.96], [3.96, 0.11, 36.01], [0.04, 10.05, 34.04], [3.97, 0.13, 32.07], [0.02, 10.1, 30.07], [3.98, 0.08, 28.02], [0.03, 7.21, 37.96], [3.96, 8.63, 36.01], [0.04, 7.21, 34.04], [3.95, 8.68, 32.11], [0.02, 7.3, 30.22], [3.91, 8.63, 28.16], [0.03, 4.37, 37.96], [3.96, 5.79, 36.01], [0.04, 4.37, 34.04], [3.96, 5.78, 32.08], [0.06, 4.29, 30.12], [3.97, 5.85, 28.38], [2.65, 1.53, 37.96], [1.34, 2.95, 36.01], [2.66, 1.54, 34.04], [1.37, 2.91, 32.06], [2.7, 1.49, 30.05], [1.37, 2.9, 28.06], [2.65, 10.05, 37.96], [1.34, 0.11, 36.01], [2.66, 10.05, 34.04], [1.36, 0.12, 32.07], [2.63, 10.09, 30.06], [1.35, 0.09, 27.9], [2.65, 7.21, 37.96], [1.34, 8.63, 36.01], [2.66, 7.21, 34.04], [1.34, 8.68, 32.1], [2.63, 7.28, 30.19], [1.28, 8.72, 28.14], [2.65, 4.37, 37.96], [1.34, 5.79, 36.01], [2.66, 4.37, 34.04], [1.34, 5.77, 32.08], [2.66, 4.33, 30.13], [1.31, 5.81, 28.3]], "relaxed_positions_A": [[4.99, 0.56, 6.88], [4.71, 2.89, 7.3], [3.81, 9.83, 6.84], [2.7, 2.63, 8.65], [5.11, 8.16, 8.26], [5.04, 4.38, 8.26], [2.89, 10.29, 8.25], [3.56, 0.56, 8.52], [4.4, 6.03, 8.04], [1.52, 4.49, 8.42], [1.13, 10.41, 8.14], [3.62, 9.38, 9.59], [4.14, 3.94, 9.77], [2.71, 5.81, 9.74], [5.2, 11.23, 10.04], [1.4, 1.78, 10.3], [1.08, 7.64, 10.21], [2.65, 8.81, 11.68], [5.23, 3.23, 11.65], [0.38, 6.78, 11.61], [2.24, 1.06, 11.67], [1.51, 10.79, 11.68], [1.18, 5.2, 11.58], [3.87, 6.77, 11.62], [3.98, 1.03, 11.65], [1.13, 7.54, 13.04], [1.49, 1.86, 13.04], [0.0, 0.0, 13.33], [2.62, 5.68, 13.33], [4.11, 3.81, 13.62], [3.75, 9.49, 13.62], [2.58, 2.51, 15.02], [0.04, 8.18, 15.02], [4.88, 4.58, 15.02], [2.98, 10.26, 15.02], [3.73, 0.53, 15.02], [4.13, 6.2, 15.02], [1.39, 4.62, 15.02], [1.23, 10.3, 15.02], [3.75, 9.49, 16.42], [4.11, 3.81, 16.42], [2.62, 5.68, 16.72], [0.0, 0.0, 16.72], [1.49, 1.86, 17.01], [1.13, 7.54, 17.01], [2.66, 8.85, 18.41], [5.2, 3.17, 18.41], [0.36, 6.77, 18.41], [2.26, 1.09, 18.41], [1.51, 10.83, 18.41], [1.11, 5.15, 18.41], [3.85, 6.73, 18.41], [4.0, 1.05, 18.41], [1.13, 7.54, 19.81], [1.49, 1.86, 19.81], [0.0, 0.0, 20.1], [2.62, 5.68, 20.1], [4.11, 3.81, 20.39], [3.75, 9.49, 20.39], [2.6, 2.46, 21.78], [0.03, 8.23, 21.74], [4.86, 4.61, 21.77], [3.0, 10.26, 21.82], [3.8, 0.49, 21.84], [4.15, 6.25, 21.71], [1.36, 4.63, 21.77], [1.25, 10.28, 21.79], [3.7, 9.42, 23.22], [4.0, 3.91, 23.16], [2.57, 5.92, 23.3], [0.09, 11.14, 23.69], [1.52, 1.65, 23.65], [1.07, 7.72, 23.81], [2.63, 8.85, 25.27], [0.08, 3.03, 24.81], [0.31, 6.76, 25.1], [2.42, 1.19, 25.13], [1.7, 10.98, 25.52], [0.98, 5.15, 24.81], [3.8, 6.71, 25.09], [4.14, 1.12, 25.0], [1.24, 7.29, 26.5], [2.05, 2.68, 26.06], [2.7, 4.9, 26.22], [0.02, 1.55, 38.0], [3.95, 2.96, 36.05], [0.02, 1.55, 34.08], [3.96, 2.93, 32.1], [0.05, 1.49, 30.07], [3.97, 2.99, 28.14], [0.02, 10.06, 38.0], [3.95, 0.13, 36.05], [0.02, 10.06, 34.08], [3.95, 0.14, 32.1], [0.02, 10.12, 30.12], [3.97, 0.1, 28.07], [0.02, 7.22, 38.0], [3.95, 8.64, 36.05], [0.02, 7.23, 34.08], [3.94, 8.69, 32.14], [0.01, 7.32, 30.24], [3.91, 8.66, 28.18], [0.02, 4.38, 38.0], [3.95, 5.8, 36.05], [0.02, 4.39, 34.08], [3.95, 5.79, 32.11], [0.04, 4.28, 30.16], [3.95, 5.86, 28.41], [2.64, 1.55, 38.0], [1.33, 2.96, 36.05], [2.64, 1.55, 34.08], [1.34, 2.93, 32.1], [2.66, 1.49, 30.07], [1.32, 2.9, 28.09], [2.64, 10.06, 38.0], [1.33, 0.13, 36.05], [2.64, 10.06, 34.08], [1.34, 0.14, 32.1], [2.63, 10.1, 30.1], [1.35, 0.07, 27.94], [2.64, 7.22, 38.0], [1.33, 8.64, 36.05], [2.64, 7.23, 34.08], [1.33, 8.7, 32.13], [2.62, 7.3, 30.22], [1.28, 8.72, 28.16], [2.64, 4.38, 38.0], [1.33, 5.8, 36.05], [2.64, 4.39, 34.08], [1.33, 5.79, 32.1], [2.64, 4.32, 30.17], [1.29, 5.82, 28.34]], "largest_force_eV_per_A": 0.064}, "notes_on_the_results": {"warnings": ["Ca₂GeO₄'s bare levels, and so the dipole, are those of its partly filled plane, and may be far from a real surface's. So may the line-up, where the crystals hardly bond."]}, "run_times": ["structure search with the learned potential PET-MAD and D3 (132 atoms): 347 s on 16 vCPUs (AMD EPYC).", "r²SCAN+rVV10 potentials and edges of a bulk crystal in our DFT code (28 atoms): 8 s on 16 vCPUs (AMD EPYC).", "HSE06 band edges of a bulk crystal in our DFT code (28 atoms): 22 s on 60 vCPUs (AMD EPYC).", "r²SCAN+rVV10 relaxation of a slab in our DFT code, 3 runs (48 to 132 atoms): 49 to 588 s each on 16 vCPUs (AMD EPYC).", "r²SCAN+rVV10 single point of a slab in our DFT code, 3 runs (48 to 132 atoms): 58 to 450 s each on 16 vCPUs (AMD EPYC)."]}